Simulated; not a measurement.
{"series": "Thermal ALD on Mo₃Si(110) from MoO2Br2", "what_changes": "the co-reactant", "about": "These values are gathered from the members' own records, and the series may have further members that aren't given here. A pair of members is compared in the methods that have both. The methods disagree on it if two put it in opposite orders, each by more than any stated margin, and it's otherwise too close to tell if one is within that margin. Signs are counted likewise. A percentage is null where the mean size is within the margin. Agreement between methods doesn't show that they're right.", "quantities": [{"quantity": "the lowest temperature at which the film grows, limited or not, in K", "methods_and_checks": ["Our own mean-field simulations of thermal ALD on one face of the film, every 25 °C from 50 to 650 °C, with rate constants from plane-wave DFT: rev-vdW-DF2's structures and vibrations, and each functional's single points. Doses are 10 Pa of the precursor for 2 s and 100 Pa of each co-reactant for 10 s. optB88-vdW is close kin to rev-vdW-DF2, and RPBE has no dispersion, which can give a molecule a false barrier to landing. The model has only the film's own surface and buries free carbon only where a quantity says so, so it can miss the decomposition that ends a real window. It assumes that by-products never return, so that an uphill cycle can run, that a dose of Si or B limits itself, and that just one layer of a compound film can react in a cycle, and mixes freely. It also assumes that H and a co-reactant's own species don't crowd the precursor's, though in DFT's layers they do. Many windows rest on that, so a note gives rev-vdW-DF2's value with shared crowding where it differs. Each cycle has its own list of steps, whose choice can change a carbon-bearing precursor's growth hundreds of times, and decide whether there is any. A full layer can jam, since a step's products need their whole size in it, which can give a false lack of growth. Growth can be very sensitive to those sizes: making one residue 7% smaller cut one cycle's a hundredfold, and giving fragments that differ only in H their own sizes, in place of one, moved some onsets by over 200 K, in several functionals alike. Growth counts as the film's where it's near its composition, the precursor doesn't go on depositing with its residues, and no one foreign solid stays favoured, with over one atom a nm² of its foreign elements on the face, through all the doses (in unlimited growth, the precursor's) of the last cycle, or of most of the last ones where they swing. One usually is after some dose, so a real film may be impure. Growth doesn't count as self-limited where a longer dose of the precursor, or of a co-reactant with Al or Zn, was found to raise the deposit steeply, to several layers. All four functionals put every checked deposition from a halide, a carbonyl or RuO4 too far uphill, by about half of its enthalpy's mean size, so a lack of growth, or etching, may be false even where they agree. This model missed our pass mark against published processes (70% of each outcome right, and temperatures within 50 K, better than guessing their median and 75% in order). So did an earlier version, whose cases guided its changes. It ran at its own doses, on flat faces, and is fitted to no case, but wasn't built blind to any. Growth counted, self-limited or not, at any temperature that the paper tried, unless one foreign solid stayed favoured. The figures are rev-vdW-DF2's. Its new cases are too few for a pass. Of 6 processes that grew the metal, it grew it in 3, but all of those are just old cases with one more dose. In 6 that grew an oxide or a nitride, it grew no metal, but nothing else either. For 7 precursors, its temperatures of decomposition were a mean 219 K from the published ones (42% of the absolute temperature; +162 K with its sign), or 120 K (23%; +40 K) if their carbon can become graphite, against 85 K for guessing their median. Many of the published ones are only upper bounds, and one is disputed. On the old cases, which are no test of the changes, it grew the metal in 19 of the 24 that did (RPBE in 4, and rev-vdW-DF2 in 2 if every adsorbate crowds every other), and wrongly in 3 of the 11 that didn't. It was off by 78 K (16%; +58 K) in 18 lowest reported temperatures of growth, against 47 K for guessing, and by 267 K (50%; +255 K) in 8 of decomposition, or 126 K (24%; +37 K) with graphite, against 86 K. Temperatures outside 50 to 650 °C count as those ends, and without graphite 9 of the 15 precursors didn't decompose below 650 °C. Most of the processes that grew the metal burn the ligands of Ru, Rh or Ir, and none confirms the model's growth from a chloride, or of a silicide or an aluminide. The model also missed our pass mark on published processes for Co, Cu, Ni, Pt, W and four nitrides, with no silicide or aluminide among them. They were listed beforehand, but the model was then changed after runs on closely related cycles, and a few weren't calculated. In rev-vdW-DF2 it grew the metal in 13 of 15 that did (7 if every adsorbate crowds every other, and 4 in RPBE), though two of those were only a Cu precursor's own decomposition. The count stayed at 13 until more of nitrogen's steps were added, which made it 14, but that came after these results had been seen, so the gain is no test. It grew the metal in just 2 of 12 more that had been set aside as poorer tests. It grew a conducting nitride in 2 of 10 that did, and only from 450 °C. Of 28 that gave an oxide, another nitride or nothing, it wrongly grew the conductor in 11 (4 with that crowding), and nothing in 14. With O₂ or O₃ as the only co-reactant, all 12 processes of Co, Cu, Ni and W really gave oxides, but it gave the metal in 7. It was off by a mean 122 K (23% of the absolute temperature; +89 K with its sign) in 11 lowest reported temperatures of growth, most of all on the nitrides, against 79 K for guessing their median. In 11 temperatures of decomposition, many only bounds and none on Cu or Ni, it was off by 264 K (51%; +264 K), or 135 K (26%; +84 K) with graphite, against 66 K. Those figures count as 650 °C the 2 that didn't grow below that, and the 7 that didn't decompose (1 with graphite)."], "members": [{"member": "Si2Cl6 and then H2", "note": "None up to 923 K in rev-vdW-DF2, r²SCAN+rVV10, optB88-vdW and RPBE. The cycles already deposit from 548 K in rev-vdW-DF2 (solid SiO2), 573 K in r²SCAN+rVV10 (solid SiO2) and 598 K in optB88-vdW (solid SiO2), and only the favouring of that solid keeps this from counting. How much of it would form wasn't calculated. SiO leaves as fast as its vapour pressure in the model allows at 550 to 650 °C in rev-vdW-DF2; 575 to 650 °C in optB88-vdW; 425 °C in RPBE. That rate is an upper bound, and the pressure can be several powers of ten off, so any etching, onset or end of growth there is unsure. In rev-vdW-DF2 at 300 to 400 °C a dose converts or removes nearly all of the main solid in the one layer within reach, so with a deeper reach it might go on. Near or below the simulated amounts of O*, DFT's layers rebuild the face or react, so their saturation is unsure, and a real face may go on reacting."}, {"member": "Si2H6", "note": "None up to 923 K in rev-vdW-DF2, r²SCAN+rVV10, optB88-vdW and RPBE. SiO leaves as fast as its vapour pressure in the model allows at 550 to 650 °C in rev-vdW-DF2; 550 to 650 °C in optB88-vdW; 425 to 550 °C in RPBE. That rate is an upper bound, and the pressure can be several powers of ten off, so any etching, onset or end of growth there is unsure. Near or below the simulated amounts of O*, DFT's layers rebuild the face or react, so their saturation is unsure, and a real face may go on reacting."}, {"member": "Si3H8", "note": "None up to 923 K in rev-vdW-DF2, r²SCAN+rVV10, optB88-vdW and RPBE. SiO leaves as fast as its vapour pressure in the model allows at 550 to 650 °C in rev-vdW-DF2; 550 to 650 °C in optB88-vdW; 425 to 550 °C in RPBE. That rate is an upper bound, and the pressure can be several powers of ten off, so any etching, onset or end of growth there is unsure. Near or below the simulated amounts of O*, DFT's layers rebuild the face or react, so their saturation is unsure, and a real face may go on reacting."}, {"member": "SiCl4 and then H2", "note": "None up to 923 K in rev-vdW-DF2, optB88-vdW and RPBE. The cycles already deposit from 523 K in rev-vdW-DF2 (solid SiO2), 548 K in r²SCAN+rVV10 (solid SiO2) and 573 K in optB88-vdW (solid SiO2), and only the favouring of that solid keeps this from counting. How much of it would form wasn't calculated. SiO leaves as fast as its vapour pressure in the model allows at 550 to 650 °C in rev-vdW-DF2; 575 to 650 °C in optB88-vdW; 425 °C in RPBE. That rate is an upper bound, and the pressure can be several powers of ten off, so any etching, onset or end of growth there is unsure. In rev-vdW-DF2 at 300 to 400 °C a dose converts or removes nearly all of the main solid in the one layer within reach, so with a deeper reach it might go on. Near or below the simulated amounts of O*, DFT's layers rebuild the face or react, so their saturation is unsure, and a real face may go on reacting.", "r²SCAN+rVV10": 798.0}, {"member": "SiH2Cl2", "note": "None up to 923 K in rev-vdW-DF2, r²SCAN+rVV10, optB88-vdW and RPBE. SiO leaves as fast as its vapour pressure in the model allows at 550 to 650 °C in rev-vdW-DF2; 550 to 650 °C in optB88-vdW; 425 to 550 °C in RPBE. That rate is an upper bound, and the pressure can be several powers of ten off, so any etching, onset or end of growth there is unsure. Near or below the simulated amounts of O*, DFT's layers rebuild the face or react, so their saturation is unsure, and a real face may go on reacting."}, {"member": "SiH2I2", "note": "None up to 923 K in rev-vdW-DF2, r²SCAN+rVV10, optB88-vdW and RPBE. MoO2I2 or SiO leaves as fast as its vapour pressure in the model allows at 550 to 650 °C in rev-vdW-DF2; 100 and 550 to 650 °C in optB88-vdW; 425 to 550 °C in RPBE. That rate is an upper bound, and the pressure can be several powers of ten off, so any etching, onset or end of growth there is unsure. Near or below the simulated amounts of O*, DFT's layers rebuild the face or react, so their saturation is unsure, and a real face may go on reacting."}, {"member": "SiH3CH3", "note": "None up to 923 K in rev-vdW-DF2, r²SCAN+rVV10, optB88-vdW and RPBE. SiO leaves as fast as its vapour pressure in the model allows at 550 to 650 °C in rev-vdW-DF2; 550 to 650 °C in optB88-vdW; 425 to 550 °C in RPBE. That rate is an upper bound, and the pressure can be several powers of ten off, so any etching, onset or end of growth there is unsure. Near or below the simulated amounts of O*, DFT's layers rebuild the face or react, so their saturation is unsure, and a real face may go on reacting."}, {"member": "SiH3Cl", "note": "None up to 923 K in rev-vdW-DF2, r²SCAN+rVV10, optB88-vdW and RPBE. SiO leaves as fast as its vapour pressure in the model allows at 550 to 650 °C in rev-vdW-DF2; 550 to 650 °C in optB88-vdW; 425 to 550 °C in RPBE. That rate is an upper bound, and the pressure can be several powers of ten off, so any etching, onset or end of growth there is unsure. Near or below the simulated amounts of O*, DFT's layers rebuild the face or react, so their saturation is unsure, and a real face may go on reacting."}, {"member": "SiH3N(CH3)2", "note": "None up to 923 K in rev-vdW-DF2, r²SCAN+rVV10, optB88-vdW and RPBE. SiO leaves as fast as its vapour pressure in the model allows at 550 to 650 °C in rev-vdW-DF2; 550 to 650 °C in optB88-vdW; 425 to 550 °C in RPBE. That rate is an upper bound, and the pressure can be several powers of ten off, so any etching, onset or end of growth there is unsure. Near or below the simulated amounts of O*, DFT's layers rebuild the face or react, so their saturation is unsure, and a real face may go on reacting."}, {"member": "SiH4", "note": "None up to 923 K in rev-vdW-DF2, r²SCAN+rVV10, optB88-vdW and RPBE. SiO leaves as fast as its vapour pressure in the model allows at 550 to 650 °C in rev-vdW-DF2; 550 to 650 °C in optB88-vdW; 425 to 550 °C in RPBE. That rate is an upper bound, and the pressure can be several powers of ten off, so any etching, onset or end of growth there is unsure. Near or below the simulated amounts of O*, DFT's layers rebuild the face or react, so their saturation is unsure, and a real face may go on reacting."}, {"member": "SiH4 and then H2", "note": "None up to 923 K in rev-vdW-DF2, r²SCAN+rVV10, optB88-vdW and RPBE. SiO leaves as fast as its vapour pressure in the model allows at 550 to 650 °C in rev-vdW-DF2; 550 to 650 °C in optB88-vdW; 425 to 550 °C in RPBE. That rate is an upper bound, and the pressure can be several powers of ten off, so any etching, onset or end of growth there is unsure. At 125 °C in r²SCAN+rVV10; 150 °C in optB88-vdW the cycles don't settle, but swing, and their mean is given. Such swings need the model's uniform layer, and may not be real. Near or below the simulated amounts of O*, DFT's layers rebuild the face or react, so their saturation is unsure, and a real face may go on reacting."}, {"member": "SiHCl3 and then H2", "note": "None up to 923 K in rev-vdW-DF2, r²SCAN+rVV10 and RPBE. With shared crowding, 873 K. The cycles already deposit from 573 K in optB88-vdW (solid SiO2), and only the favouring of that solid keeps this from counting. How much of it would form wasn't calculated. SiO leaves as fast as its vapour pressure in the model allows at 550 to 650 °C in rev-vdW-DF2; 550 to 650 °C in optB88-vdW; 425 to 500 °C in RPBE. That rate is an upper bound, and the pressure can be several powers of ten off, so any etching, onset or end of growth there is unsure. At 325 to 400 °C in rev-vdW-DF2; 350 to 400 °C in optB88-vdW the cycles don't settle, but swing, and their mean is given. Such swings need the model's uniform layer, and may not be real. In rev-vdW-DF2 at 325 to 400 °C a dose converts or removes nearly all of the main solid in the one layer within reach, so with a deeper reach it might go on. Near or below the simulated amounts of O*, DFT's layers rebuild the face or react, so their saturation is unsure, and a real face may go on reacting.", "optB88-vdW": 873.0}]}, {"quantity": "the width of the film's window of self-limited growth up to 400 °C, in K (25 for each temperature in it)", "methods_and_checks": ["Our own mean-field simulations of thermal ALD on one face of the film, every 25 °C from 50 to 650 °C, with rate constants from plane-wave DFT: rev-vdW-DF2's structures and vibrations, and each functional's single points. Doses are 10 Pa of the precursor for 2 s and 100 Pa of each co-reactant for 10 s. optB88-vdW is close kin to rev-vdW-DF2, and RPBE has no dispersion, which can give a molecule a false barrier to landing. The model has only the film's own surface and buries free carbon only where a quantity says so, so it can miss the decomposition that ends a real window. It assumes that by-products never return, so that an uphill cycle can run, that a dose of Si or B limits itself, and that just one layer of a compound film can react in a cycle, and mixes freely. It also assumes that H and a co-reactant's own species don't crowd the precursor's, though in DFT's layers they do. Many windows rest on that, so a note gives rev-vdW-DF2's value with shared crowding where it differs. Each cycle has its own list of steps, whose choice can change a carbon-bearing precursor's growth hundreds of times, and decide whether there is any. A full layer can jam, since a step's products need their whole size in it, which can give a false lack of growth. Growth can be very sensitive to those sizes: making one residue 7% smaller cut one cycle's a hundredfold, and giving fragments that differ only in H their own sizes, in place of one, moved some onsets by over 200 K, in several functionals alike. Growth counts as the film's where it's near its composition, the precursor doesn't go on depositing with its residues, and no one foreign solid stays favoured, with over one atom a nm² of its foreign elements on the face, through all the doses (in unlimited growth, the precursor's) of the last cycle, or of most of the last ones where they swing. One usually is after some dose, so a real film may be impure. Growth doesn't count as self-limited where a longer dose of the precursor, or of a co-reactant with Al or Zn, was found to raise the deposit steeply, to several layers. All four functionals put every checked deposition from a halide, a carbonyl or RuO4 too far uphill, by about half of its enthalpy's mean size, so a lack of growth, or etching, may be false even where they agree. This model missed our pass mark against published processes (70% of each outcome right, and temperatures within 50 K, better than guessing their median and 75% in order). So did an earlier version, whose cases guided its changes. It ran at its own doses, on flat faces, and is fitted to no case, but wasn't built blind to any. Growth counted, self-limited or not, at any temperature that the paper tried, unless one foreign solid stayed favoured. The figures are rev-vdW-DF2's. Its new cases are too few for a pass. Of 6 processes that grew the metal, it grew it in 3, but all of those are just old cases with one more dose. In 6 that grew an oxide or a nitride, it grew no metal, but nothing else either. For 7 precursors, its temperatures of decomposition were a mean 219 K from the published ones (42% of the absolute temperature; +162 K with its sign), or 120 K (23%; +40 K) if their carbon can become graphite, against 85 K for guessing their median. Many of the published ones are only upper bounds, and one is disputed. On the old cases, which are no test of the changes, it grew the metal in 19 of the 24 that did (RPBE in 4, and rev-vdW-DF2 in 2 if every adsorbate crowds every other), and wrongly in 3 of the 11 that didn't. It was off by 78 K (16%; +58 K) in 18 lowest reported temperatures of growth, against 47 K for guessing, and by 267 K (50%; +255 K) in 8 of decomposition, or 126 K (24%; +37 K) with graphite, against 86 K. Temperatures outside 50 to 650 °C count as those ends, and without graphite 9 of the 15 precursors didn't decompose below 650 °C. Most of the processes that grew the metal burn the ligands of Ru, Rh or Ir, and none confirms the model's growth from a chloride, or of a silicide or an aluminide. The model also missed our pass mark on published processes for Co, Cu, Ni, Pt, W and four nitrides, with no silicide or aluminide among them. They were listed beforehand, but the model was then changed after runs on closely related cycles, and a few weren't calculated. In rev-vdW-DF2 it grew the metal in 13 of 15 that did (7 if every adsorbate crowds every other, and 4 in RPBE), though two of those were only a Cu precursor's own decomposition. The count stayed at 13 until more of nitrogen's steps were added, which made it 14, but that came after these results had been seen, so the gain is no test. It grew the metal in just 2 of 12 more that had been set aside as poorer tests. It grew a conducting nitride in 2 of 10 that did, and only from 450 °C. Of 28 that gave an oxide, another nitride or nothing, it wrongly grew the conductor in 11 (4 with that crowding), and nothing in 14. With O₂ or O₃ as the only co-reactant, all 12 processes of Co, Cu, Ni and W really gave oxides, but it gave the metal in 7. It was off by a mean 122 K (23% of the absolute temperature; +89 K with its sign) in 11 lowest reported temperatures of growth, most of all on the nitrides, against 79 K for guessing their median. In 11 temperatures of decomposition, many only bounds and none on Cu or Ni, it was off by 264 K (51%; +264 K), or 135 K (26%; +84 K) with graphite, against 66 K. Those figures count as 650 °C the 2 that didn't grow below that, and the 7 that didn't decompose (1 with graphite)."], "members": [{"member": "Si2Cl6 and then H2", "note": "SiO leaves as fast as its vapour pressure in the model allows at 550 to 650 °C in rev-vdW-DF2; 575 to 650 °C in optB88-vdW; 425 °C in RPBE. That rate is an upper bound, and the pressure can be several powers of ten off, so any etching, onset or end of growth there is unsure. In rev-vdW-DF2 at 300 to 400 °C a dose converts or removes nearly all of the main solid in the one layer within reach, so with a deeper reach it might go on. Near or below the simulated amounts of O*, DFT's layers rebuild the face or react, so their saturation is unsure, and a real face may go on reacting.", "rev-vdW-DF2": 0.0, "r²SCAN+rVV10": 0.0, "optB88-vdW": 0.0, "RPBE": 0.0}, {"member": "Si2H6", "note": "SiO leaves as fast as its vapour pressure in the model allows at 550 to 650 °C in rev-vdW-DF2; 550 to 650 °C in optB88-vdW; 425 to 550 °C in RPBE. That rate is an upper bound, and the pressure can be several powers of ten off, so any etching, onset or end of growth there is unsure. Near or below the simulated amounts of O*, DFT's layers rebuild the face or react, so their saturation is unsure, and a real face may go on reacting.", "rev-vdW-DF2": 0.0, "r²SCAN+rVV10": 0.0, "optB88-vdW": 0.0, "RPBE": 0.0}, {"member": "Si3H8", "note": "SiO leaves as fast as its vapour pressure in the model allows at 550 to 650 °C in rev-vdW-DF2; 550 to 650 °C in optB88-vdW; 425 to 550 °C in RPBE. That rate is an upper bound, and the pressure can be several powers of ten off, so any etching, onset or end of growth there is unsure. Near or below the simulated amounts of O*, DFT's layers rebuild the face or react, so their saturation is unsure, and a real face may go on reacting.", "rev-vdW-DF2": 0.0, "r²SCAN+rVV10": 0.0, "optB88-vdW": 0.0, "RPBE": 0.0}, {"member": "SiCl4 and then H2", "note": "SiO leaves as fast as its vapour pressure in the model allows at 550 to 650 °C in rev-vdW-DF2; 575 to 650 °C in optB88-vdW; 425 °C in RPBE. That rate is an upper bound, and the pressure can be several powers of ten off, so any etching, onset or end of growth there is unsure. In rev-vdW-DF2 at 300 to 400 °C a dose converts or removes nearly all of the main solid in the one layer within reach, so with a deeper reach it might go on. Near or below the simulated amounts of O*, DFT's layers rebuild the face or react, so their saturation is unsure, and a real face may go on reacting.", "rev-vdW-DF2": 0.0, "r²SCAN+rVV10": 0.0, "optB88-vdW": 0.0, "RPBE": 0.0}, {"member": "SiH2Cl2", "note": "SiO leaves as fast as its vapour pressure in the model allows at 550 to 650 °C in rev-vdW-DF2; 550 to 650 °C in optB88-vdW; 425 to 550 °C in RPBE. That rate is an upper bound, and the pressure can be several powers of ten off, so any etching, onset or end of growth there is unsure. Near or below the simulated amounts of O*, DFT's layers rebuild the face or react, so their saturation is unsure, and a real face may go on reacting.", "rev-vdW-DF2": 0.0, "r²SCAN+rVV10": 0.0, "optB88-vdW": 0.0, "RPBE": 0.0}, {"member": "SiH2I2", "note": "MoO2I2 or SiO leaves as fast as its vapour pressure in the model allows at 550 to 650 °C in rev-vdW-DF2; 100 and 550 to 650 °C in optB88-vdW; 425 to 550 °C in RPBE. That rate is an upper bound, and the pressure can be several powers of ten off, so any etching, onset or end of growth there is unsure. Near or below the simulated amounts of O*, DFT's layers rebuild the face or react, so their saturation is unsure, and a real face may go on reacting.", "rev-vdW-DF2": 0.0, "r²SCAN+rVV10": 0.0, "optB88-vdW": 0.0, "RPBE": 0.0}, {"member": "SiH3CH3", "note": "SiO leaves as fast as its vapour pressure in the model allows at 550 to 650 °C in rev-vdW-DF2; 550 to 650 °C in optB88-vdW; 425 to 550 °C in RPBE. That rate is an upper bound, and the pressure can be several powers of ten off, so any etching, onset or end of growth there is unsure. Near or below the simulated amounts of O*, DFT's layers rebuild the face or react, so their saturation is unsure, and a real face may go on reacting.", "rev-vdW-DF2": 0.0, "r²SCAN+rVV10": 0.0, "optB88-vdW": 0.0, "RPBE": 0.0}, {"member": "SiH3Cl", "note": "SiO leaves as fast as its vapour pressure in the model allows at 550 to 650 °C in rev-vdW-DF2; 550 to 650 °C in optB88-vdW; 425 to 550 °C in RPBE. That rate is an upper bound, and the pressure can be several powers of ten off, so any etching, onset or end of growth there is unsure. Near or below the simulated amounts of O*, DFT's layers rebuild the face or react, so their saturation is unsure, and a real face may go on reacting.", "rev-vdW-DF2": 0.0, "r²SCAN+rVV10": 0.0, "optB88-vdW": 0.0, "RPBE": 0.0}, {"member": "SiH3N(CH3)2", "note": "SiO leaves as fast as its vapour pressure in the model allows at 550 to 650 °C in rev-vdW-DF2; 550 to 650 °C in optB88-vdW; 425 to 550 °C in RPBE. That rate is an upper bound, and the pressure can be several powers of ten off, so any etching, onset or end of growth there is unsure. Near or below the simulated amounts of O*, DFT's layers rebuild the face or react, so their saturation is unsure, and a real face may go on reacting.", "rev-vdW-DF2": 0.0, "r²SCAN+rVV10": 0.0, "optB88-vdW": 0.0, "RPBE": 0.0}, {"member": "SiH4", "note": "SiO leaves as fast as its vapour pressure in the model allows at 550 to 650 °C in rev-vdW-DF2; 550 to 650 °C in optB88-vdW; 425 to 550 °C in RPBE. That rate is an upper bound, and the pressure can be several powers of ten off, so any etching, onset or end of growth there is unsure. Near or below the simulated amounts of O*, DFT's layers rebuild the face or react, so their saturation is unsure, and a real face may go on reacting.", "rev-vdW-DF2": 0.0, "r²SCAN+rVV10": 0.0, "optB88-vdW": 0.0, "RPBE": 0.0}, {"member": "SiH4 and then H2", "note": "SiO leaves as fast as its vapour pressure in the model allows at 550 to 650 °C in rev-vdW-DF2; 550 to 650 °C in optB88-vdW; 425 to 550 °C in RPBE. That rate is an upper bound, and the pressure can be several powers of ten off, so any etching, onset or end of growth there is unsure. At 125 °C in r²SCAN+rVV10; 150 °C in optB88-vdW the cycles don't settle, but swing, and their mean is given. Such swings need the model's uniform layer, and may not be real. Near or below the simulated amounts of O*, DFT's layers rebuild the face or react, so their saturation is unsure, and a real face may go on reacting.", "rev-vdW-DF2": 0.0, "r²SCAN+rVV10": 0.0, "optB88-vdW": 0.0, "RPBE": 0.0}, {"member": "SiHCl3 and then H2", "note": "SiO leaves as fast as its vapour pressure in the model allows at 550 to 650 °C in rev-vdW-DF2; 550 to 650 °C in optB88-vdW; 425 to 500 °C in RPBE. That rate is an upper bound, and the pressure can be several powers of ten off, so any etching, onset or end of growth there is unsure. At 325 to 400 °C in rev-vdW-DF2; 350 to 400 °C in optB88-vdW the cycles don't settle, but swing, and their mean is given. Such swings need the model's uniform layer, and may not be real. In rev-vdW-DF2 at 325 to 400 °C a dose converts or removes nearly all of the main solid in the one layer within reach, so with a deeper reach it might go on. Near or below the simulated amounts of O*, DFT's layers rebuild the face or react, so their saturation is unsure, and a real face may go on reacting.", "rev-vdW-DF2": 0.0, "r²SCAN+rVV10": 0.0, "optB88-vdW": 0.0, "RPBE": 0.0}], "agreement": {"margin": 25.0, "all methods but RPBE": {"on_each_member's_sign": {"agree": 0, "disagree": 0, "too_close_to_tell": 12}, "on_each_pair's_order": {"agree": 0, "disagree": 0, "too_close_to_tell": 66}}, "all methods": {"on_each_member's_sign": {"agree": 0, "disagree": 0, "too_close_to_tell": 12}, "on_each_pair's_order": {"agree": 0, "disagree": 0, "too_close_to_tell": 66}}, "r²SCAN+rVV10 against rev-vdW-DF2": {"on_each_member's_sign": {"agree": 0, "disagree": 0, "too_close_to_tell": 12}, "on_each_pair's_order": {"agree": 0, "disagree": 0, "too_close_to_tell": 66}, "mean_difference": 0.0, "mean_absolute_difference_as_percent_of_the_mean_size": null, "mean_absolute_difference_in_changes_between_members_as_percent_of_their_mean_size": null}, "optB88-vdW against rev-vdW-DF2": {"on_each_member's_sign": {"agree": 0, "disagree": 0, "too_close_to_tell": 12}, "on_each_pair's_order": {"agree": 0, "disagree": 0, "too_close_to_tell": 66}, "mean_difference": 0.0, "mean_absolute_difference_as_percent_of_the_mean_size": null, "mean_absolute_difference_in_changes_between_members_as_percent_of_their_mean_size": null}, "RPBE against rev-vdW-DF2": {"on_each_member's_sign": {"agree": 0, "disagree": 0, "too_close_to_tell": 12}, "on_each_pair's_order": {"agree": 0, "disagree": 0, "too_close_to_tell": 66}, "mean_difference": 0.0, "mean_absolute_difference_as_percent_of_the_mean_size": null, "mean_absolute_difference_in_changes_between_members_as_percent_of_their_mean_size": null}}}]}